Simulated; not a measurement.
{"material": "I-42d ZnCN₂(110) on P6₃/mmc MnTe(11-20)", "family": "junctions of semiconductors and insulators", "design": {"substrate": "MnTe", "film": "ZnCN2", "fit": 1}, "method": "One abrupt interface between two stoichiometric slabs in vacuum, at 0 K, with the film strained to the substrate. Indices are on the axes of each space group's standard setting. Each crystal was relaxed beforehand in r²SCAN+rVV10 in VASP. The learned potential PET-MAD ranked its faces and endings, and with D3 chose the arrangement, and but for magnetic metals and some other magnets set the film's thinning and inner displacements and each slab's far face, which DFT holds as they are. r²SCAN+rVV10 in our DFT code (PAW, 480 eV, dipole correction) relaxed up to 6 Å on each side of the interface, and the same atoms of each slab alone, for up to three pairs of endings. The values are those of the pair with the highest work of separation less the cost of its two cuts, which is the potential's less what the bare slabs gain in DFT. Band edges are those of the unstrained bulk crystals in HSE06, plus any spin–orbit shift from r²SCAN in VASP, lined up by the atoms' potentials in each slab's middle, and followed to the interface along any field there.", "check_against_measurements": {"summary": "The valence offsets were compared with published measurements on 103 pairs, whatever face was measured, and the conduction offsets on 40, many of them derived from measured gaps. They were 0.91 and 0.93 eV off (root mean square). Half of the valence offsets were within 0.38 eV, but 19 missed by over 1 eV, and the worst by 3.9 eV. Sorted afterwards, those with a face that is said to be made neutral by a partly filled plane, or with a warning of a field, did no better than predicting no change, and those with a gap of over 6 eV were about 1.2 eV off. The work and the dipole are unchecked. About a fifth of the library was added after this comparison: most of its magnets, ordered alloys and semimetals, every crystal of over 24 atoms, and those with Pr, Nd or a noble gas.", "properties": {"valence offset": {"bar": "missed, with a mean error in a change of 0.92 eV, against a bar of 0.35 and 1.76 for predicting no change", "least_change_taken_as_resolved": "0.95 eV"}, "conduction offset": {"bar": "missed, with a mean error in a change of 0.70 eV, against a bar of 0.35 and 1.42 for predicting no change", "least_change_taken_as_resolved": "0.95 eV"}}}, "known_limit": "Our DFT code often warns that a k-mesh, which is shifted off Γ, lacks the crystal's symmetry. For 107 bulk crystals with that warning, the HSE06 gaps were within 0.1 eV of VASP's. Its effect on the slabs is untested.", "warnings": ["HSE06 can miss a magnet's gap by over 1 eV. It makes those of iron(III)'s and chromium(III)'s oxides too wide, and those of manganese(II)'s compounds too narrow.", "Nothing tests how far the two crystals would react in time, or whether this interface could be grown. Other faces, endings or oxygen contents can give very different values."], "substrate": {"formula": "MnTe", "space_group": "P6_3/mmc", "lattice_lengths_A": [4.113, 4.113, 6.571], "face": "(11-20)", "cells_in_the_ending": 1, "outer_planes_before_relaxing": "Mn₂Te₂, Mn₂Te₂ at 2.1 Å", "on_the_relaxed_bare_face": "each element's outermost atom lies at a depth of 0.0 Å for Te and 0.7 Å for Mn", "space_group_note": "The group is that without the spins. The cell was relaxed in a magnetic order of lower symmetry.", "hse06_gap_eV": 1.07, "r2scan_rvv10_gap_without_spin_orbit_coupling_eV": 0.75, "spin_orbit_coupling_included": true, "bare_ionisation_energy_eV": 5.01, "bare_electron_affinity_eV": 3.94}, "film": {"formula": "ZnCN2", "space_group": "I-42d", "lattice_lengths_A": [8.693, 8.693, 5.449], "face": "(110)", "cells_in_the_ending": 1, "outer_planes_before_relaxing": "N, ZnC at 0.5 Å, N₂ at 0.8 Å, ZnC at 1.1 Å", "on_the_relaxed_bare_face": "each element's outermost atom lies at a depth of 0.0 Å for N, 0.1 Å for C and 0.8 Å for Zn", "note": "The lattice lengths are the unstrained crystal's, and the bare levels the strained film's.", "hse06_gap_eV": 4.92, "r2scan_rvv10_gap_without_spin_orbit_coupling_eV": 3.79, "spin_orbit_coupling_included": true, "bare_ionisation_energy_eV": 7.57, "bare_electron_affinity_eV": 2.65}, "fit": "3 cells of ZnCN₂(110) on 2 of MnTe(11-20), with [1-1-1] along [0001], in 93.6 Å² and 232 atoms; the film is strained by −2.2% and −4.7% in the plane and +4.8% along its normal", "values": {"valence_offset_eV": -2.09, "conduction_offset_eV": 1.76, "work_of_separation_J_per_m2": 0.55, "shortest_distance_across_A": 2.12, "interface_dipole_eV": 0.47, "alignment": "straddling (type I), with the lower conduction edge in MnTe and the higher valence edge in MnTe"}, "standard_errors": {}, "definitions": {"valence_offset_eV": "The film's valence edge less the substrate's.", "conduction_offset_eV": "The film's conduction edge less the substrate's.", "work_of_separation_J_per_m2": "The energy to part the interface into two relaxed slabs, with the film still strained.", "shortest_distance_across_A": "The shortest distance between an atom of the substrate and one of the film.", "interface_dipole_eV": "How far joining raises the film's levels against the substrate's, from where a common vacuum level puts them."}, "search": ["the learned potential PET-MAD, with D3's dispersion, relaxed 32 placings, and has a work of separation of 0.56 J/m² for this one", "MnTe ends, before relaxing and in one cell of its face, in Mn₂Te₂, Mn₂Te₂ at 2.1 Å", "ZnCN₂ ends, before relaxing and in one cell of its face, in N, ZnC at 0.5 Å, N₂ at 0.8 Å, ZnC at 1.1 Å", "the potential has no spin, and was given Mg in place of Mn"], "other_endings": [], "bonding": "shortest distance across 2.12 Å (N–Mn, the film's atom first); contacts within 1.17 times their covalent radii and 0.7 Å of both atoms' shortest: N–Mn 3.2 per nm² at 2.12–2.22 Å, Zn–Te 3.2 per nm² at 2.71–2.73 Å", "magnetism": ["bulk MnTe is antiferromagnetic, with 4.3 µB on Mn, which came lowest from 6 collinear starts in VASP's r²SCAN before it was relaxed, by 33 meV for each magnetic atom; longer and non-collinear orders weren't tried, and the real crystal's may differ", "in our DFT code's spheres, which differ from VASP's, its magnetic atoms nearest the interface have 4.0 µB on Mn, against 4.3 µB on Mn at the bare face; inside the slab they have 4.4 µB on Mn", "MnTe's cells are counted as magnetic ones, and its slab's moments needn't cancel", "MnTe's spin–orbit shifts are for one arbitrary direction of its spins", "with spins started as in the bulk, the joined cell has 0.0 µB, and its parts 0.0"], "moments_of_the_structures_atoms_bohr_magnetons": [4.36, -4.36, 0.0, -0.0, 4.42, -4.42, 0.0, 0.0, 4.37, -4.37, 0.0, -0.0, 4.38, -4.38, -0.0, -0.0, 4.35, -4.35, 0.0, -0.0, 4.35, -4.35, -0.0, 0.0, 4.35, -4.35, 0.0, -0.0, 4.36, -4.37, -0.01, 0.0, 4.34, -4.38, -0.0, 0.0, 4.31, -4.34, -0.02, 0.01, 4.04, -4.26, -0.01, 0.01, 4.36, -4.36, 0.0, -0.0, 4.42, -4.42, 0.0, 0.0, 4.37, -4.37, 0.0, -0.0, 4.38, -4.38, 0.0, -0.0, 4.35, -4.35, -0.0, -0.0, 4.35, -4.35, 0.0, -0.0, 4.35, -4.35, -0.0, 0.0, 4.37, -4.38, 0.0, -0.0, 4.37, -4.34, 0.0, -0.01, 4.43, -4.36, 0.01, -0.02, 4.21, -3.98, -0.0, -0.0, 0.0, -0.0, -0.0, 0.0, -0.0, -0.0, -0.0, -0.0, 0.0, -0.0, -0.0, 0.0, 0.0, -0.0, -0.0, 0.0, 0.0, -0.0, 0.0, 0.0, 0.0, -0.0, -0.0, 0.0, 0.0, 0.0, 0.0, 0.0, 0.0, 0.0, 0.0, 0.0, 0.0, 0.0, 0.0, -0.0, -0.0, -0.0, -0.0, 0.0, -0.0, -0.0, 0.0, -0.0, 0.01, -0.0, 0.0, 0.01, 0.0, 0.0, 0.0, 0.0, 0.0, -0.0, -0.0, 0.0, 0.0, -0.0, -0.0, 0.0, 0.0, -0.0, -0.0, 0.0, 0.0, -0.0, -0.0, 0.0, 0.0, -0.0, -0.0, -0.0, -0.0, -0.0, -0.0, 0.0, -0.0, -0.0, 0.0, -0.0, -0.0, 0.0, -0.0, 0.0, 0.0, -0.0, 0.0, 0.0, -0.0, -0.0, -0.0, -0.0, 0.01, -0.0, 0.01, 0.01, 0.0, -0.0, -0.0, -0.0, -0.0, -0.0, -0.0, 0.0, 0.0, -0.0, -0.0, 0.0, 0.0, -0.0, -0.0, 0.0, 0.0, -0.0, -0.0, 0.0, 0.0, -0.0, -0.0, 0.0, -0.0, -0.0, 0.0, 0.0, -0.0, -0.0, -0.0, 0.0, -0.0, -0.0, 0.0, -0.0, 0.0, 0.0, 0.0, -0.0, 0.0, 0.0, -0.0, 0.0, -0.0, 0.0, -0.01, -0.0], "structure": {"cell_A": [[6.571, 0.0, 0.0], [0.0, 14.247, 0.0], [0.0, 0.0, 56.0]], "symbols": "Mn Mn Te Te Mn Mn Te Te Mn Mn Te Te Mn Mn Te Te Mn Mn Te Te Mn Mn Te Te Mn Mn Te Te Mn Mn Te Te Mn Mn Te Te Mn Mn Te Te Mn Mn Te Te Mn Mn Te Te Mn Mn Te Te Mn Mn Te Te Mn Mn Te Te Mn Mn Te Te Mn Mn Te Te Mn Mn Te Te Mn Mn Te Te Mn Mn Te Te Mn Mn Te Te Mn Mn Te Te N C Zn N N Zn C N N C Zn N N Zn C N N C Zn N N Zn C N N C Zn N N Zn C N N C Zn N N Zn C N N C Zn N N Zn C N N C Zn N N Zn C N N C Zn N N Zn C N N C Zn N N Zn C N N C Zn N N Zn C N N C Zn N N Zn C N N C Zn N N Zn C N N C Zn N N Zn C N N C Zn N N Zn C N N C Zn N N Zn C N N C Zn N N Zn C N N C Zn N N Zn C N N C Zn N N Zn C N", "substrate_atoms": 88, "positions_from_the_learned_potential_A": [[6.57, 0.0, 8.1], [3.28, 0.0, 8.1], [4.93, 4.98, 7.34], [1.64, 2.15, 7.35], [6.56, 3.57, 9.51], [3.28, 3.56, 9.52], [4.93, 1.29, 9.94], [1.64, 5.83, 9.94], [6.57, 0.0, 12.06], [3.28, 0.0, 12.06], [4.93, 4.75, 11.88], [1.64, 2.37, 11.89], [0.0, 3.56, 14.09], [3.29, 3.56, 14.09], [4.93, 1.19, 14.09], [1.64, 5.94, 14.09], [0.0, 0.0, 16.15], [3.29, 0.0, 16.15], [4.93, 4.75, 16.15], [1.64, 2.37, 16.15], [0.0, 3.56, 18.2], [3.29, 3.56, 18.2], [4.93, 1.19, 18.2], [1.64, 5.94, 18.2], [0.0, 0.0, 20.26], [3.29, 0.0, 20.26], [4.93, 4.75, 20.26], [1.64, 2.37, 20.26], [0.0, 3.56, 22.31], [3.29, 3.56, 22.31], [4.93, 1.19, 22.31], [1.64, 5.94, 22.31], [6.56, 14.22, 24.39], [3.29, 14.2, 24.47], [4.97, 4.76, 24.39], [1.7, 2.33, 24.46], [0.11, 3.59, 26.54], [3.43, 3.51, 26.61], [5.09, 1.2, 26.54], [1.81, 5.88, 26.42], [6.38, 0.29, 29.25], [3.18, 0.11, 28.18], [5.14, 4.68, 28.57], [1.84, 2.41, 28.85], [6.57, 7.12, 8.1], [3.28, 7.12, 8.1], [4.93, 12.1, 7.34], [1.64, 9.27, 7.35], [6.56, 10.69, 9.51], [3.28, 10.68, 9.52], [4.93, 8.42, 9.94], [1.64, 12.96, 9.94], [6.57, 7.12, 12.06], [3.28, 7.12, 12.06], [4.93, 11.87, 11.88], [1.64, 9.5, 11.89], [0.0, 10.68, 14.09], [3.29, 10.68, 14.09], [4.93, 8.31, 14.09], [1.64, 13.06, 14.09], [0.0, 7.12, 16.15], [3.29, 7.12, 16.15], [4.93, 11.87, 16.15], [1.64, 9.5, 16.15], [0.0, 10.68, 18.2], [3.29, 10.68, 18.2], [4.93, 8.31, 18.2], [1.64, 13.06, 18.2], [0.0, 7.12, 20.26], [3.29, 7.12, 20.26], [4.93, 11.87, 20.26], [1.64, 9.5, 20.26], [0.0, 10.68, 22.31], [3.29, 10.68, 22.31], [4.93, 8.31, 22.31], [1.64, 13.06, 22.31], [6.56, 7.13, 24.45], [3.27, 7.19, 24.35], [4.89, 11.85, 24.47], [1.54, 9.52, 24.53], [6.44, 10.62, 27.05], [3.19, 10.85, 26.56], [4.71, 8.41, 26.59], [1.39, 13.01, 26.62], [6.52, 6.94, 28.1], [3.34, 6.89, 28.73], [4.53, 12.04, 28.84], [1.31, 9.06, 29.1], [5.2, 10.33, 48.66], [5.27, 11.5, 48.52], [0.37, 13.45, 47.79], [5.3, 12.75, 48.4], [2.0, 12.47, 47.81], [5.88, 8.83, 47.71], [2.12, 11.38, 47.3], [2.31, 10.3, 46.77], [6.11, 8.91, 45.66], [5.39, 9.77, 45.17], [0.53, 0.68, 44.83], [4.64, 10.6, 44.7], [0.19, 13.02, 44.58], [4.85, 12.5, 44.37], [1.0, 12.24, 44.13], [1.79, 11.43, 43.67], [0.16, 7.86, 42.39], [0.12, 8.98, 41.9], [1.77, 11.15, 41.7], [0.11, 10.1, 41.42], [1.2, 0.6, 41.45], [5.05, 11.15, 41.16], [1.21, 13.73, 40.96], [1.25, 12.61, 40.47], [5.02, 11.33, 39.17], [6.48, 7.43, 38.68], [1.61, 12.52, 38.49], [5.72, 8.24, 38.21], [1.34, 10.62, 38.22], [6.0, 10.14, 37.94], [2.1, 9.81, 37.73], [0.63, 13.71, 37.26], [5.69, 10.27, 35.97], [5.5, 11.38, 35.49], [0.5, 13.52, 35.3], [5.39, 12.49, 35.02], [2.14, 12.64, 34.85], [6.07, 8.77, 34.78], [2.29, 11.45, 34.63], [2.49, 10.3, 34.31], [6.25, 9.15, 32.81], [5.48, 10.03, 32.44], [0.34, 0.68, 32.13], [4.66, 10.86, 32.13], [0.19, 13.32, 30.96], [4.88, 12.65, 31.45], [1.02, 12.39, 31.2], [1.79, 11.53, 31.41], [3.01, 0.83, 48.66], [3.08, 2.01, 48.52], [4.75, 3.95, 47.79], [3.11, 3.25, 48.4], [6.38, 2.98, 47.81], [3.69, 13.58, 47.71], [6.5, 1.88, 47.3], [0.12, 0.8, 46.77], [3.92, 13.65, 45.66], [3.2, 0.27, 45.17], [4.91, 5.43, 44.83], [2.45, 1.1, 44.7], [4.57, 3.53, 44.58], [2.66, 3.0, 44.37], [5.38, 2.74, 44.13], [6.17, 1.93, 43.67], [4.54, 12.61, 42.39], [4.5, 13.73, 41.9], [6.15, 1.65, 41.7], [4.49, 0.6, 41.42], [5.58, 5.35, 41.45], [2.86, 1.65, 41.16], [5.59, 4.23, 40.96], [5.63, 3.11, 40.47], [2.83, 1.83, 39.17], [4.29, 12.18, 38.68], [5.99, 3.02, 38.49], [3.53, 12.99, 38.21], [5.72, 1.12, 38.22], [3.81, 0.65, 37.94], [6.48, 0.31, 37.73], [5.02, 4.21, 37.26], [3.55, 0.84, 35.95], [3.34, 1.94, 35.46], [4.91, 4.07, 35.24], [3.22, 3.05, 34.97], [6.51, 3.03, 34.82], [3.86, 13.62, 34.66], [6.54, 1.88, 34.46], [0.04, 0.72, 34.06], [3.96, 13.92, 32.64], [3.11, 0.48, 32.31], [4.88, 5.39, 31.87], [2.23, 1.28, 32.03], [4.46, 3.5, 31.57], [2.52, 3.12, 31.38], [5.12, 2.56, 31.15], [5.73, 1.59, 30.76], [0.82, 5.58, 48.66], [0.89, 6.76, 48.52], [2.56, 8.7, 47.79], [0.92, 8.0, 48.4], [4.19, 7.72, 47.81], [1.5, 4.08, 47.71], [4.31, 6.63, 47.3], [4.5, 5.55, 46.77], [1.73, 4.16, 45.66], [1.01, 5.02, 45.17], [2.72, 10.17, 44.83], [0.26, 5.85, 44.7], [2.38, 8.27, 44.58], [0.47, 7.75, 44.37], [3.19, 7.49, 44.13], [3.98, 6.68, 43.67], [2.35, 3.11, 42.39], [2.31, 4.23, 41.9], [3.96, 6.4, 41.7], [2.3, 5.35, 41.42], [3.39, 10.1, 41.45], [0.67, 6.4, 41.16], [3.4, 8.98, 40.96], [3.44, 7.86, 40.47], [0.64, 6.58, 39.17], [2.1, 2.68, 38.68], [3.8, 7.77, 38.49], [1.34, 3.49, 38.21], [3.53, 5.87, 38.22], [1.61, 5.39, 37.94], [4.29, 5.06, 37.73], [2.83, 8.96, 37.26], [1.34, 5.47, 35.94], [1.18, 6.59, 35.49], [2.8, 8.69, 35.31], [1.09, 7.72, 35.05], [4.41, 7.7, 34.9], [1.61, 4.06, 34.57], [4.52, 6.6, 34.39], [4.69, 5.5, 33.89], [1.64, 4.44, 32.57], [0.94, 5.31, 32.08], [2.79, 10.22, 32.35], [0.18, 6.14, 31.6], [2.57, 8.29, 32.15], [0.65, 8.06, 31.54], [3.23, 7.53, 31.47], [3.83, 6.73, 30.77]], "relaxed_positions_A": [[6.57, 0.0, 8.1], [3.28, 0.0, 8.1], [4.93, 4.98, 7.34], [1.64, 2.15, 7.35], [6.56, 3.57, 9.51], [3.28, 3.56, 9.52], [4.93, 1.29, 9.94], [1.64, 5.83, 9.94], [6.57, 0.0, 12.06], [3.28, 0.0, 12.06], [4.93, 4.75, 11.88], [1.64, 2.37, 11.89], [0.0, 3.56, 14.09], [3.29, 3.56, 14.09], [4.93, 1.19, 14.09], [1.64, 5.94, 14.09], [0.0, 0.0, 16.15], [3.29, 0.0, 16.15], [4.93, 4.75, 16.15], [1.64, 2.37, 16.15], [0.0, 3.56, 18.2], [3.29, 3.56, 18.2], [4.93, 1.19, 18.2], [1.64, 5.94, 18.2], [0.0, 0.0, 20.26], [3.29, 0.0, 20.26], [4.93, 4.75, 20.26], [1.64, 2.37, 20.26], [0.0, 3.56, 22.31], [3.29, 3.56, 22.31], [4.93, 1.19, 22.31], [1.64, 5.94, 22.31], [6.56, 14.21, 24.4], [3.29, 14.21, 24.42], [4.98, 4.76, 24.38], [1.71, 2.33, 24.45], [0.11, 3.57, 26.5], [3.44, 3.53, 26.57], [5.07, 1.2, 26.51], [1.81, 5.88, 26.4], [6.37, 0.34, 29.16], [3.19, 0.09, 28.15], [5.14, 4.69, 28.48], [1.87, 2.37, 28.79], [6.57, 7.12, 8.1], [3.28, 7.12, 8.1], [4.93, 12.1, 7.34], [1.64, 9.27, 7.35], [6.56, 10.69, 9.51], [3.28, 10.68, 9.52], [4.93, 8.42, 9.94], [1.64, 12.96, 9.94], [6.57, 7.12, 12.06], [3.28, 7.12, 12.06], [4.93, 11.87, 11.88], [1.64, 9.5, 11.89], [0.0, 10.68, 14.09], [3.29, 10.68, 14.09], [4.93, 8.31, 14.09], [1.64, 13.06, 14.09], [0.0, 7.12, 16.15], [3.29, 7.12, 16.15], [4.93, 11.87, 16.15], [1.64, 9.5, 16.15], [0.0, 10.68, 18.2], [3.29, 10.68, 18.2], [4.93, 8.31, 18.2], [1.64, 13.06, 18.2], [0.0, 7.12, 20.26], [3.29, 7.12, 20.26], [4.93, 11.87, 20.26], [1.64, 9.5, 20.26], [0.0, 10.68, 22.31], [3.29, 10.68, 22.31], [4.93, 8.31, 22.31], [1.64, 13.06, 22.31], [6.56, 7.13, 24.41], [3.27, 7.19, 24.35], [4.89, 11.86, 24.45], [1.55, 9.51, 24.5], [6.45, 10.66, 27.04], [3.2, 10.85, 26.46], [4.73, 8.42, 26.56], [1.41, 13.0, 26.57], [6.5, 6.94, 28.04], [3.37, 6.93, 28.63], [4.52, 12.05, 28.75], [1.29, 9.02, 29.03], [5.18, 10.31, 48.66], [5.25, 11.48, 48.53], [0.35, 13.43, 47.8], [5.28, 12.73, 48.4], [1.98, 12.45, 47.82], [5.86, 8.81, 47.72], [2.1, 11.36, 47.31], [2.29, 10.28, 46.78], [6.09, 8.89, 45.66], [5.37, 9.75, 45.18], [0.51, 0.66, 44.84], [4.62, 10.58, 44.71], [0.17, 13.0, 44.58], [4.83, 12.48, 44.38], [0.98, 12.22, 44.14], [1.77, 11.41, 43.68], [0.14, 7.84, 42.4], [0.1, 8.96, 41.91], [1.75, 11.13, 41.7], [0.09, 10.08, 41.43], [1.18, 0.58, 41.45], [5.03, 11.13, 41.17], [1.19, 13.71, 40.97], [1.23, 12.59, 40.48], [5.0, 11.31, 39.17], [6.46, 7.41, 38.69], [1.59, 12.5, 38.49], [5.7, 8.22, 38.21], [1.32, 10.6, 38.23], [5.98, 10.12, 37.94], [2.08, 9.79, 37.74], [0.61, 13.69, 37.26], [5.69, 10.26, 35.98], [5.51, 11.37, 35.49], [0.51, 13.52, 35.29], [5.4, 12.48, 35.02], [2.16, 12.64, 34.85], [6.08, 8.78, 34.76], [2.29, 11.45, 34.62], [2.49, 10.3, 34.29], [6.24, 9.16, 32.78], [5.47, 10.04, 32.42], [0.32, 0.67, 32.11], [4.65, 10.87, 32.11], [0.16, 13.31, 30.94], [4.85, 12.66, 31.39], [1.0, 12.38, 31.17], [1.77, 11.52, 31.39], [2.99, 0.81, 48.66], [3.06, 1.99, 48.53], [4.73, 3.93, 47.8], [3.09, 3.23, 48.4], [6.36, 2.96, 47.82], [3.67, 13.56, 47.72], [6.48, 1.86, 47.31], [0.1, 0.78, 46.78], [3.9, 13.63, 45.66], [3.18, 0.25, 45.18], [4.89, 5.41, 44.84], [2.43, 1.08, 44.71], [4.55, 3.51, 44.58], [2.64, 2.98, 44.38], [5.36, 2.72, 44.14], [6.15, 1.91, 43.68], [4.52, 12.59, 42.4], [4.48, 13.71, 41.91], [6.13, 1.63, 41.7], [4.47, 0.58, 41.43], [5.56, 5.33, 41.45], [2.84, 1.63, 41.17], [5.57, 4.21, 40.97], [5.61, 3.09, 40.48], [2.81, 1.81, 39.17], [4.27, 12.16, 38.69], [5.97, 3.0, 38.49], [3.51, 12.97, 38.21], [5.7, 1.1, 38.23], [3.78, 0.63, 37.94], [6.46, 0.29, 37.74], [4.99, 4.19, 37.26], [3.55, 0.83, 35.95], [3.35, 1.93, 35.46], [4.92, 4.07, 35.24], [3.22, 3.04, 34.97], [6.52, 3.03, 34.83], [3.88, 13.62, 34.64], [6.55, 1.88, 34.45], [0.03, 0.72, 34.05], [3.97, 13.92, 32.62], [3.1, 0.48, 32.3], [4.86, 5.4, 31.83], [2.22, 1.28, 32.04], [4.45, 3.51, 31.56], [2.51, 3.11, 31.34], [5.13, 2.58, 31.14], [5.75, 1.61, 30.75], [0.8, 5.56, 48.66], [0.87, 6.74, 48.53], [2.54, 8.68, 47.8], [0.9, 7.98, 48.4], [4.17, 7.7, 47.82], [1.48, 4.06, 47.72], [4.29, 6.61, 47.31], [4.48, 5.53, 46.78], [1.71, 4.14, 45.66], [0.99, 5.0, 45.18], [2.7, 10.15, 44.84], [0.24, 5.83, 44.71], [2.36, 8.25, 44.58], [0.45, 7.73, 44.38], [3.17, 7.47, 44.14], [3.96, 6.66, 43.68], [2.33, 3.09, 42.4], [2.29, 4.21, 41.91], [3.94, 6.38, 41.7], [2.28, 5.33, 41.43], [3.37, 10.08, 41.45], [0.65, 6.38, 41.17], [3.38, 8.96, 40.97], [3.42, 7.84, 40.48], [0.62, 6.56, 39.17], [2.08, 2.66, 38.69], [3.78, 7.75, 38.49], [1.32, 3.47, 38.21], [3.51, 5.85, 38.23], [1.59, 5.37, 37.94], [4.27, 5.04, 37.74], [2.8, 8.94, 37.26], [1.34, 5.46, 35.94], [1.18, 6.59, 35.49], [2.81, 8.7, 35.3], [1.09, 7.72, 35.06], [4.42, 7.7, 34.9], [1.63, 4.07, 34.55], [4.52, 6.6, 34.39], [4.68, 5.5, 33.88], [1.65, 4.43, 32.55], [0.93, 5.31, 32.09], [2.78, 10.21, 32.32], [0.17, 6.14, 31.62], [2.56, 8.28, 32.12], [0.63, 8.06, 31.48], [3.22, 7.52, 31.44], [3.81, 6.72, 30.72]], "largest_force_eV_per_A": 0.075}, "run_times": ["structure search with the learned potential PET-MAD and D3 (232 atoms): 627 s on 16 vCPUs (AMD EPYC).", "r²SCAN+rVV10 potentials and edges of a bulk crystal in our DFT code, 2 runs (4 to 16 atoms): 6 to 10 s each on 16 vCPUs (AMD EPYC).", "HSE06 band edges of a bulk crystal in our DFT code, 2 runs (4 to 16 atoms): 14 to 15 s each on 16 vCPUs (AMD EPYC).", "r²SCAN+rVV10 relaxation of a slab in our DFT code (232 atoms): 1,111 s on 60 vCPUs (Intel Xeon).", "r²SCAN+rVV10 single point of a slab in our DFT code (232 atoms): 290 s on 60 vCPUs (Intel Xeon).", "r²SCAN+rVV10 relaxation of a slab in our DFT code, 2 runs (88 to 144 atoms): 148 to 891 s each on 16 vCPUs (Intel Xeon).", "r²SCAN+rVV10 single point of a slab in our DFT code, 2 runs (88 to 144 atoms): 113 to 189 s each on 16 vCPUs (Intel Xeon)."]}